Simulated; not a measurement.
{"formula": "Fr2ZnF6", "space_group": "Fm-3m", "property": "band gap", "method": {"name": "HSE06, without phonons or spin–orbit coupling, but for the values that name the coupling", "program": "dft", "known_error": "We have no test on such magnets, and in our tests on 44 magnetic insulators of 3d metals HSE06 missed the measured gap by 0.7 eV on average."}, "notes": ["Whether the gap is direct is judged in the zone of the magnetic cell, which is twice as large as the crystal's primitive cell and folds its bands.", "That is with the moments along c, and is only an estimate, since a magnet's band edges may be other states in the two methods.", "The remaining notes are on the crystal's structure and ground state.", "Nearly all the compounds of Fr from which the hull is built are copies of like elements' compounds, so a missing competing phase is likelier than usual.", "r²SCAN can choose the wrong magnetic order, or give one to a crystal that really has none."], "caution": "The crystal's structure or ground state is in some doubt; see the notes after the results.", "structure": {"cell": {"a": 9.167}, "sites": [["Fr", "8c", 0.25, 0.25, 0.25], ["Zn", "4a", 0, 0, 0], ["F", "24e", 0.2047, 0, 0]], "relaxed_in": "r²SCAN", "starting_structure": "a guess, made by putting other elements into another crystal's structure, with its cell estimated from like compounds, by learned potentials and a fit to DFT's volumes"}, "values": {"band_gap_eV": 2.08, "gap_type": "direct", "least_direct_gap_eV": 2.08, "band_gap_with_spin_orbit_eV": 1.87, "sizes_of_the_largest_moments_within_atomic_spheres_μB": {"Zn": 0.42, "F": 0.26}}, "ground_state": {"method": "r²SCAN", "program": "dft", "energy_above_hull_meV_per_atom": 0, "band_gap_eV": 1.02, "band_gap_with_spin_orbit_eV": 0.81, "magnetic_order": "antiferromagnetic", "kind_of_order_is_decided_in_this_method": false}, "notes_on_the_results": {"notes": ["The gap with spin–orbit coupling is HSE06's, less the 0.21 eV that the coupling takes from the gap in r²SCAN on this structure.", "The remaining notes are on the crystal's structure and ground state.", "The magnetic order is undecided, since the lowest states are too close to rank with confidence.", "The gap depends on the order: in r²SCAN and on the same k-points, another state, with a net moment of 2.0 μB per formula unit, has a gap that is 0.09 eV narrower."]}, "run_times": {"this_property": ["HSE06 single point with band energies (18 atoms, 18 k-points, bands at 8 k-points, spin-polarised): 25 s on 32 vCPUs (AMD EPYC)."]}}